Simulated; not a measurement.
{"property": "segregation of a dopant, solute or vacancy to a planar fault", "host": "TiSi2", "host_structure": "C54", "fault": "stacking fault on (0 0 1), with a shift of 1/4[1 1 0]", "guest": "Mo on a site of Ti", "series": ["Guests on sites of Ti at the stacking fault on (0 0 1), with a shift of 1/4[1 1 0] in C54 TiSi2"], "definition": "A segregation energy is that of the cell with the guest at a site, less that with it at the reference, 11.8 Å from the fault's middle. A negative one means that the fault binds the guest.", "method": "r²SCAN, with plane waves and PAW, in a fixed periodic cell of 108 sites, in which the faults lie 26 Å apart and the guest 8.2 Å from its images. The learned potential PET-MAD, which knows no charge, relaxed 15 starts, with the guest or its neighbours pushed off each site. r²SCAN relaxed every atom, from each ideal site, keeping each start's symmetry. The plane waves faded out smoothly about a cutoff of 450 eV, with Gaussian smearing of 0.2 eV, and energies are taken to zero width. It was relaxed on 3×3×1 k-points, and its energy is on 9×9×2. The DFT code's search for lower electronic states ran on each final structure, on the coarser mesh, and included magnetic ones. PBEsol and RPBE repeated the main sites as single points on r²SCAN's structures, at 330 and 330 eV. The structures were scaled by 0.996 for PBEsol and 1.011 for RPBE, which brings the pure host to that functional's own volume. There is no spin–orbit coupling, and no vibration or temperature. Neighbours are listed out to 3.07 Å, or to 1.22 times the nearest one's distance if that is more.", "known_errors": "These segregation energies haven't been checked against measurements. Wider or longer cells, or denser k-meshes, moved the energies of ten substitutional solutes in nonmagnetic elemental metals by 0.005 eV (5%) on average, and at most by 0.02. Larger cells weren't tried in compounds. A search with three times the starts and no symmetry changed one of 13 cases drawn at random, none of them an interstitial, by over 0.01 eV. That was Ni in TiN, by 0.06, which can leave its site in several directions. A metal's expansion is an estimate, corrected by the finer mesh's stress and a guessed stiffness, and can differ by 0.05 Å from its relaxed structure's.", "segregation_energy_on_the_site_nearest_the_fault's_middle_eV": {"r2SCAN": -0.079, "PBEsol": -0.079, "RPBE": -0.071}, "agreement": "The methods agree on the sign. They span 0.008, or 10% of their mean size.", "sites": [{"height_ang": 1.09, "segregation_energy_eV": {"r2SCAN": -0.079, "PBEsol": -0.079, "RPBE": -0.071}, "r2SCAN": {"without_the_guest": {"neighbours_ang": "2 Si at 2.551, 2 Si at 2.574, 2 Si at 2.710, 2 Si at 2.740, 2 Si at 2.804", "bader_charge_e": 1.25}, "neighbours_ang": "2 Si at 2.553, 2 Si at 2.574, 2 Si at 2.720, 2 Si at 2.742, 1 Si at 2.772, 1 Si at 2.779", "move_off_the_site_ang": 0.01, "bader_charge_e": 0.23, "segregation_on_the_coarser_mesh_eV": -0.102}}, {"height_ang": 3.2, "segregation_energy_eV": {"r2SCAN": -0.042, "PBEsol": -0.042, "RPBE": -0.036}, "r2SCAN": {"without_the_guest": {"neighbours_ang": "2 Si at 2.562, 2 Si at 2.569, 2 Si at 2.720, 2 Si at 2.759, 2 Si at 2.775", "bader_charge_e": 1.25}, "neighbours_ang": "2 Si at 2.558, 2 Si at 2.574, 2 Si at 2.729, 2 Si at 2.750, 2 Si at 2.761", "move_off_the_site_ang": 0.01, "bader_charge_e": 0.23, "segregation_on_the_coarser_mesh_eV": -0.075}}, {"height_ang": 5.37, "segregation_energy_eV": {"r2SCAN": -0.045}, "r2SCAN": {"without_the_guest": {"neighbours_ang": "2 Si at 2.537, 2 Si at 2.558, 2 Si at 2.727, 2 Si at 2.740, 2 Si at 2.786", "bader_charge_e": 1.25}, "neighbours_ang": "2 Si at 2.540, 2 Si at 2.564, 2 Si at 2.734, 2 Si at 2.740, 1 Si at 2.761, 1 Si at 2.766", "move_off_the_site_ang": 0.01, "bader_charge_e": 0.22, "segregation_on_the_coarser_mesh_eV": -0.056}}, {"height_ang": 9.62, "segregation_energy_eV": {"r2SCAN": 0.008}, "r2SCAN": {"without_the_guest": {"neighbours_ang": "4 Si at 2.545, 4 Si at 2.739, 2 Si at 2.775", "bader_charge_e": 1.25}, "neighbours_ang": "4 Si at 2.551, 4 Si at 2.743, 2 Si at 2.756", "move_off_the_site_ang": 0.01, "bader_charge_e": 0.22, "segregation_on_the_coarser_mesh_eV": 0.005}}, {"height_ang": 11.75, "role": "the reference", "stands_at_eV": 0.0, "r2SCAN": {"without_the_guest": {"neighbours_ang": "4 Si at 2.546, 4 Si at 2.738, 2 Si at 2.777", "bader_charge_e": 1.25}, "neighbours_ang": "4 Si at 2.551, 4 Si at 2.743, 2 Si at 2.757", "move_off_the_site_ang": 0.0, "bader_charge_e": 0.22}}], "relaxation_volume_at_the_reference_from_the_cell's_pressure_r2SCAN_ang3": -2.9, "clean_fault_r2SCAN": {"energy_mJ_per_m2": 186, "expansion_along_the_normal_ang": 0.08, "volume_for_each_site_ang3": 14.01}, "perfect_crystal_r2SCAN": {"space_group": "Fddd (70)", "unstrained_cell_to_which_the_indices_refer": {"a_ang": 8.228, "b_ang": 4.778, "c_ang": 8.523, "alpha": 90.0, "beta": 90.0, "gamma": 90.0}, "bulk_modulus_at_fixed_shape_and_sites_GPa": 151}, "structures_r2SCAN": {"about": "The atoms are those nearest the guest, in Å from it, with z along the fault's normal.", "cell_ang": [[7.115, 4.132, 0.0], [-7.157, 4.132, 0.0], [-1.179, -2.066, 25.653]], "at_a_height_of_1.09_ang": ["Mo 0.000 0.000 0.000", "Si 1.257 -0.689 2.113", "Si -1.258 0.686 2.114", "Si 1.165 0.756 -2.167", "Si -1.157 -0.771 -2.166", "Si -2.368 1.335 -0.034", "Si 2.368 -1.342 -0.036", "Si 2.397 1.328 -0.024", "Si -2.397 -1.334 -0.025", "Si -0.034 2.772 -0.025", "Si 0.034 -2.778 -0.022", "Ti 1.186 2.069 2.111", "Ti -1.189 -2.076 2.111", "Ti -1.199 2.068 -2.201", "Ti 1.208 -2.088 -2.200", "Si 3.518 0.676 2.126", "Si -3.518 -0.679 2.126", "Si 1.195 3.375 -2.179", "Si 1.170 -3.440 2.126", "Si -3.586 0.712 -2.182", "Si 3.595 -0.728 -2.180", "Si -1.144 -0.682 4.259", "Si 1.147 0.676 4.259", "Si 0.030 1.368 -4.327", "Si -0.020 -1.389 -4.326", "Ti 3.576 -2.070 2.101"], "at_the_reference": ["Mo 0.000 0.000 0.000", "Si -0.042 -1.415 2.122", "Si -1.250 0.668 -2.121", "Si 1.253 -0.662 -2.122", "Si 0.045 1.416 2.122", "Si 2.361 -1.395 0.012", "Si 0.046 -2.742 -0.006", "Si -2.359 1.398 0.012", "Si -0.044 2.746 -0.007", "Si -2.384 -1.382 0.003", "Si 2.386 1.385 0.003", "Ti -1.183 -2.068 -2.128", "Ti -2.384 -0.002 2.135", "Ti 1.190 2.077 -2.127", "Ti 2.390 0.006 2.135", "Si -3.528 -0.666 -2.137", "Si -2.327 -2.734 2.137", "Si 3.531 0.672 -2.137", "Si -1.186 3.456 -2.134", "Si 2.414 -2.742 2.135", "Si -1.155 -0.679 -4.257", "Si 1.158 0.688 -4.257", "Si 1.166 0.667 4.263", "Si -1.164 -0.669 4.264", "Ti -3.575 2.070 -2.113", "Ti 0.025 -4.130 2.121"]}, "run_times": ["r²SCAN relaxation of the perfect crystal, in the DFT code (6 atoms): 77 s on 8 vCPUs (AMD EPYC).", "a search of a boundary's structures on the learned potential PET-MAD (36 atoms): 45 s on 16 vCPUs (AMD EPYC).", "r²SCAN relaxation of a fault, with single points of it and of the perfect crystal, in the DFT code (36 atoms): 435 s on 16 vCPUs (AMD EPYC).", "a search of a guest's sites and forms on the learned potential PET-MAD (108 atoms): 35 s on 16 vCPUs (AMD EPYC).", "r²SCAN runs of the wide cell without a guest, in the DFT code, 2 runs (108 atoms): 195 to 273 s each on 16 vCPUs (AMD EPYC).", "r²SCAN relaxation and single point of a guest at one site, in the DFT code, 5 runs (108 atoms): 676 to 859 s each on 16 vCPUs (AMD EPYC).", "PBEsol search for the perfect crystal's volume, in the DFT code (6 atoms): 32 s on 8 vCPUs (AMD EPYC).", "PBEsol single points on r²SCAN's structures, in the DFT code, 3 runs (108 atoms): 294 to 325 s each on 16 vCPUs (AMD EPYC).", "RPBE search for the perfect crystal's volume, in the DFT code (6 atoms): 28 s on 8 vCPUs (AMD EPYC).", "RPBE single points on r²SCAN's structures, in the DFT code, 3 runs (108 atoms): 289 to 393 s each on 16 vCPUs (AMD EPYC)."]}